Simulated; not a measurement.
{"formula": "Rb5Pb3Br12", "space_group": "P-62m", "property": "Bader charges", "method": {"name": "r²SCAN+rVV10, with Bader's analysis of the density", "program": "our DFT code", "known_error": "In our tests on over 100 crystals, our DFT code's and VASP's mean charges of an element differed by 0.01 e in the median, and by about 0.3 e at most, in perchlorates, where our DFT code's match a calculation with all the electrons."}, "notes": ["Sites are numbered by element in the order of the structure's list, and are given only where an element's atoms differ by 0.05 e or more.", "A Bader charge is not an oxidation state: in a salt it's usually smaller, and in an alloy it also counts how the atoms share the space.", "Our own script averages the atoms' charges, and gives any maximum of the density on a bond between two like atoms of a non-metal or metalloid to those atoms.", "Electrons between the atoms, as in an electride, count as an atom's unless the density has a maximum there.", "The values leave out spin–orbit coupling."], "caution": "The crystal's structure or ground state is in some doubt; see the notes after the results.", "values": {"mean_charges_e": {"Rb": 0.84, "Pb": 1.22, "Br": -0.66}, "charges_of_unlike_sites_e": {"Br1": -0.61, "Br2": -0.64, "Br3": -0.69}, "mean_basin_volumes_Å3": {"Rb": 27.8, "Pb": 24.7, "Br": 41.5}}, "structure": {"cell": {"a": 13.659, "c": 4.564}, "sites": [["Rb", "2c", "1/3", "2/3", 0], ["Rb", "3f", 0.2823, 0, 0], ["Pb", "3g", 0.6688, 0, 0.5], ["Br", "3f", 0.5283, 0, 0], ["Br", "3f", 0.816, 0, 0], ["Br", "6k", 0.2002, 0.4495, 0.5]], "relaxed_in": "r²SCAN+rVV10", "starting_structure": "a guess, made by putting other elements into another crystal's structure, and relaxing or resizing it with learned potentials"}, "ground_state": {"method": "r²SCAN+rVV10", "program": "our DFT code", "energy_above_hull_meV_per_atom": 25, "magnetic_order": "none"}, "notes_on_the_results": {"notes": ["The basins leave out 4% of the cell, where the density is under 0.001 electrons per bohr³.", "The remaining notes are on the crystal's structure and ground state.", "In our runs, under 1% of the halogen-rich crystals that began from a measured structure were metals without moments. So the real crystal may distort, split its valences or take moments, and have a gap, though HSE06 seldom opened one in such a metal's own structure."]}, "run_times": {"this_property": ["Our DFT code, r²SCAN+rVV10 single point with Bader charges (20 atoms, 176 k-points): 54 s on 16 vCPUs (Intel Xeon)."]}}